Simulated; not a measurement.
{"material": "P6₃/mmc V₂AlC(0001) on P4/nmm AgLaOS(001)", "family": "metals on semiconductors and insulators", "design": {"substrate": "AgLaOS", "film": "V2AlC", "fit": 1}, "method": "One abrupt interface between two stoichiometric slabs in vacuum, at 0 K, with the film strained to the substrate. Indices are on the axes of each space group's standard setting. Each crystal was relaxed beforehand in r²SCAN+rVV10 in VASP. The learned potential PET-MAD ranked its faces and endings, and with D3 chose the arrangement, and but for magnetic metals and some other magnets set the film's thinning and inner displacements and each slab's far face, which DFT holds as they are. r²SCAN+rVV10 in our DFT code (PAW, 480 eV, dipole correction) relaxed up to 6 Å on each side of the interface, and the same atoms of each slab alone, for up to three pairs of endings. The values are those of the pair with the highest work of separation less the cost of its two cuts, which is the potential's less what the bare slabs gain in DFT. That pair's bare substrate is then looked up in a table, made once beforehand, of the slabs that this library's calculations relaxed for the same cut of that face. The lowest in the same cell and on the same k-mesh is taken, unless one on another mesh, or in a smaller cell that tiles this one, is clearly lower. Any with more paired anions is passed over. The table's slab is run as it stands, in this cell and on this k-mesh, and here it's 0.10 J/m² lower than the search's own. So the work of separation, the substrate's bare levels and the dipole are that slab's. The bare film is the search's own, and may not be its lowest. The field that carries the joined cell's band edges to the interface is still fitted with the search's own slab. Band edges are those of the unstrained bulk crystals in HSE06, plus any spin–orbit shift, lined up by the atoms' potentials in each slab's middle, and followed to the interface along any field there. The spin–orbit shifts of AgLaOS are from r²SCAN in VASP.", "check_against_measurements": {"summary": "The barriers were compared with published measurements on 249 pairs, whatever face was measured and with a pair's two barriers related by its measured gap, and were 0.45 eV off for electrons and 0.53 for holes (root mean square), with the largest misses on wide gaps. Their differences between two substrates under one metal beat predicting none, though for electrons only narrowly without the gaps of over 5 eV, but those between two metals on one substrate didn't: they were 0.44 eV off against 0.38, though 70% of those measured at 0.2 eV or more had the right sign. The works were compared with those of 62 pairs, mostly from liquid drops on ceramics or glass and then raised by 28% (the median by which the solid metals' calculated surface energies exceed their liquids' measured surface tensions), and were 0.76 J/m² too high on average, most of all on nitrides, SiC and diamond, and their differences were worse than predicting none (1.04 against 0.54 J/m²). The dipole is unchecked. Where two metals' barriers were calculated to differ by 0.65 eV or more, the measured difference was typically a third of that, so a ranking of metals is the calculation's, and may not hold in real contacts. The 25 electron barriers that were calculated at 0.6 eV or less, with 1.5 eV or more for holes, were 0.5 eV too low on average. About a fifth of the library was added after this comparison: most of its magnets, ordered alloys and semimetals, every crystal of over 24 atoms, and those with Pr, Nd or a noble gas. Eleven electron barriers with those metals, seven of them Cr's, were then 0.77 eV off, or 0.43 without Cr on BN, which was 2.2 eV too low. Three more were stopped unfinished.", "properties": {"electron barrier": {"bar": "missed, with an error in a change of substrate of 0.63 eV, against a bar of 0.40 and 1.31 for predicting no change", "least_change_taken_as_resolved": "0.65 eV"}, "hole barrier": {"bar": "missed, with an error in a change of substrate of 0.80 eV, against a bar of 0.40 and 1.71 for predicting no change", "least_change_taken_as_resolved": "0.8 eV"}}, "failed": {"a barrier's change between two metals on one substrate": "an error of 0.44 eV, against a bar of 0.40 and 0.38 for predicting no change", "work of separation": "an error in a change of 1.04 J/m², against a bar of 0.45 and 0.54 for predicting no change"}}, "known_limit": "Against measurements of liquid metals on crystals with a gap, this method's works of separation did worse than predicting no change. They are those of ideal, clean faces, and can be many times the measured ones, above all on diamond, SiC and nitrides.", "warnings": ["Nothing tests how far the two crystals would react in time, or whether this interface could be grown. Other faces, endings or oxygen contents can give very different values."], "caution": "Some of these results are doubtful; see the notes after them.", "substrate": {"formula": "AgLaOS", "space_group": "P4/nmm", "lattice_lengths_A": [4.052, 4.052, 9.009], "face": "(001)", "cells_in_the_ending": 1, "outer_planes_before_relaxing": "Ag, S at 1.7 Å (the cut goes through a plane of Ag₂, and leaves it partly filled, with Ag)", "on_the_relaxed_bare_face": "each element's outermost atom lies at a depth of 0.0 Å for Ag, 0.3 Å for S, 2.8 Å for La and 4.1 Å for O", "hse06_gap_eV": 2.39, "r2scan_rvv10_gap_without_spin_orbit_coupling_eV": 1.77, "spin_orbit_coupling_included": true, "bare_ionisation_energy_eV": 5.78, "bare_electron_affinity_eV": 3.39}, "film": {"formula": "V2AlC", "space_group": "P6_3/mmc", "lattice_lengths_A": [2.88, 2.88, 13.097], "face": "(0001)", "cells_in_the_ending": 1, "outer_planes_before_relaxing": "V, C at 1.1 Å, V at 2.3 Å", "on_the_relaxed_bare_face": "each element's outermost atom lies at a depth of 0.0 Å for V, 1.1 Å for C and 4.4 Å for Al", "note": "The lattice lengths are the unstrained crystal's, and the bare levels the strained film's.", "bare_work_function_eV": 5.01}, "fit": "12 cells of V₂AlC(0001) on 5 of AgLaOS(001), with [11-20] along [110], in 82.1 Å² and 176 atoms; the film is strained by −0.5% and −4.3% in the plane and +1.4% along its normal", "values": {"electron_barrier_eV": 1.64, "hole_barrier_eV": 0.75, "work_of_separation_J_per_m2": 1.93, "shortest_distance_across_A": 2.56, "interface_dipole_eV": -0.02}, "standard_errors": {}, "definitions": {"electron_barrier_eV": "The substrate's conduction edge less the Fermi level.", "hole_barrier_eV": "The Fermi level less the substrate's valence edge.", "work_of_separation_J_per_m2": "The energy to part the interface into two relaxed slabs, with the film still strained.", "shortest_distance_across_A": "The shortest distance between an atom of the substrate and one of the film.", "interface_dipole_eV": "How far joining raises the film's levels against the substrate's, from where a common vacuum level puts them."}, "search": ["the learned potential PET-MAD, with D3's dispersion, relaxed 32 placings of 2 pairs of endings, and has a work of separation of 2.46 J/m² for this one, against its own bare slabs", "AgLaOS ends, before relaxing and in one cell of its face, in Ag, S at 1.7 Å (the cut goes through a plane of Ag₂, and leaves it partly filled, with Ag)", "V₂AlC ends, before relaxing and in one cell of its face, in V, C at 1.1 Å, V at 2.3 Å"], "other_endings": ["with V₂AlC ending in Al, V at 2.1 Å, the search's own cells rank 0.25 J/m² behind in the same DFT, and that pair was taken no further"], "bonding": "shortest distance across 2.56 Å (V–Ag, the film's atom first); contacts within 1.17 times their covalent radii and 0.7 Å of both atoms' shortest: V–Ag 18.3 per nm² at 2.56–2.96 Å", "structure": {"cell_A": [[4.052, 4.052, 0.0], [-12.156, 8.104, 0.0], [0.0, 0.0, 44.8]], "symbols": "Ag S La O O La S Ag Ag S La O O La S Ag Ag S La O O La S Ag Ag S La O O La S Ag Ag S La O O La S Ag Ag S La O O La S Ag Ag S La O O La S Ag Ag S La O O La S Ag Ag S La O O La S Ag Ag S La O O La S Ag Al V C V Al V C V Al V C V Al V C V Al V C V Al V C V Al V C V Al V C V Al V C V Al V C V Al V C V Al V C V Al V C V Al V C V Al V C V Al V C V Al V C V Al V C V Al V C V Al V C V Al V C V Al V C V Al V C V Al V C V", "substrate_atoms": 80, "positions_from_the_learned_potential_A": [[-8.1, 8.1, 7.11], [-8.11, 10.12, 8.32], [-6.08, 8.1, 9.97], [-8.11, 8.1, 11.16], [-6.08, 10.13, 11.18], [-8.1, 10.13, 12.41], [-6.08, 8.1, 13.95], [-8.1, 8.1, 15.69], [-6.08, 10.13, 15.69], [-8.1, 10.13, 17.42], [-6.08, 8.1, 18.96], [-8.1, 8.11, 20.15], [-6.07, 10.14, 20.18], [-8.09, 10.12, 21.37], [-6.05, 8.08, 22.88], [-6.28, 10.06, 24.34], [-4.05, 4.05, 7.11], [-4.06, 6.07, 8.32], [-2.03, 4.05, 9.97], [-4.05, 4.05, 11.16], [-2.03, 6.08, 11.18], [-4.05, 6.08, 12.41], [-2.03, 4.05, 13.95], [-4.05, 4.05, 15.69], [-2.03, 6.08, 15.69], [-4.05, 6.08, 17.42], [-2.03, 4.05, 18.96], [-4.05, 4.04, 20.15], [-2.02, 6.07, 20.17], [-4.06, 6.08, 21.37], [-2.08, 4.11, 23.04], [-2.64, 6.23, 24.37], [-4.05, 8.1, 7.11], [-8.11, 6.07, 8.32], [-2.03, 8.1, 9.97], [-4.05, 8.1, 11.16], [-6.08, 6.08, 11.18], [-8.1, 6.08, 12.41], [-6.08, 4.05, 13.95], [-4.05, 8.1, 15.69], [-6.08, 6.08, 15.69], [-8.1, 6.08, 17.42], [-6.08, 4.05, 18.96], [-4.05, 8.11, 20.14], [-6.08, 6.08, 20.16], [-8.1, 6.08, 21.43], [-2.08, 8.12, 22.87], [-5.8, 6.05, 24.35], [-8.1, 12.15, 7.11], [-0.01, 2.02, 8.32], [-10.13, 8.1, 9.97], [4.05, 4.05, 11.16], [2.03, 2.03, 11.18], [-0.0, 2.03, 12.41], [-10.13, 8.1, 13.95], [0.0, 0.0, 15.69], [2.03, 2.03, 15.69], [-0.0, 2.03, 17.42], [-10.13, 8.1, 18.96], [0.01, 0.01, 20.17], [2.03, 2.03, 20.19], [0.01, 2.03, 21.46], [-10.02, 8.13, 23.04], [-9.27, 10.2, 24.4], [0.0, 4.05, 7.11], [-0.01, 6.07, 8.32], [2.02, 4.05, 9.97], [-0.0, 4.05, 11.16], [-2.03, 2.03, 11.18], [-0.0, 6.08, 12.41], [2.03, 4.05, 13.95], [-0.0, 4.05, 15.69], [-2.03, 2.03, 15.69], [-0.0, 6.08, 17.42], [2.03, 4.05, 18.96], [0.01, 4.05, 20.19], [-2.02, 2.03, 20.21], [-0.01, 6.08, 21.42], [2.07, 4.03, 22.98], [-2.34, 2.01, 24.4], [-2.8, 6.45, 37.69], [-2.34, 8.01, 35.47], [-3.91, 7.56, 34.33], [-2.78, 6.43, 33.17], [-2.32, 7.98, 31.01], [-2.77, 6.44, 28.81], [-3.9, 7.57, 27.62], [-2.32, 8.05, 26.44], [-4.83, 4.42, 37.69], [-4.37, 5.98, 35.47], [-5.94, 5.53, 34.33], [-4.81, 4.4, 33.17], [-4.35, 5.96, 31.01], [-4.82, 4.39, 28.81], [-5.95, 5.55, 27.67], [-4.35, 5.98, 26.6], [-0.1, 5.77, 37.69], [-3.69, 3.28, 35.47], [-1.21, 6.88, 34.33], [-0.08, 5.75, 33.17], [-3.67, 3.26, 31.01], [-0.09, 5.77, 28.84], [-1.21, 6.88, 27.61], [-3.67, 3.28, 26.51], [0.57, 3.07, 37.69], [1.03, 4.63, 35.47], [-0.54, 4.18, 34.33], [0.59, 3.05, 33.17], [1.06, 4.61, 31.01], [0.6, 3.06, 28.88], [-0.53, 4.18, 27.73], [1.03, 4.61, 26.55], [-2.13, 3.75, 37.69], [-1.67, 5.31, 35.47], [-3.24, 4.86, 34.33], [-2.11, 3.72, 33.17], [-1.65, 5.28, 31.01], [-2.12, 3.73, 28.85], [-3.22, 4.85, 27.66], [-1.62, 5.27, 26.57], [-1.45, 1.04, 37.69], [-0.99, 2.61, 35.47], [-2.56, 2.15, 34.33], [-1.43, 1.02, 33.17], [-0.97, 2.58, 31.01], [-1.45, 1.02, 28.85], [-2.57, 2.15, 27.67], [-0.96, 2.61, 26.63], [-8.88, 10.5, 37.69], [3.74, 3.96, 35.47], [2.16, 3.5, 34.33], [-8.86, 10.48, 33.17], [3.76, 3.93, 31.01], [-8.85, 10.49, 28.85], [2.17, 3.51, 27.69], [3.7, 3.95, 26.49], [-10.91, 8.47, 37.69], [1.71, 1.93, 35.47], [0.14, 1.48, 34.33], [-10.89, 8.45, 33.17], [1.73, 1.91, 31.01], [-10.9, 8.43, 28.84], [0.11, 1.46, 27.73], [1.66, 1.93, 26.67], [-6.18, 9.82, 37.69], [-9.77, 7.34, 35.47], [-7.29, 10.93, 34.33], [-6.16, 9.8, 33.17], [-9.75, 7.31, 31.01], [-6.15, 9.81, 28.81], [-7.29, 10.94, 27.63], [-9.77, 7.41, 26.51], [-5.5, 7.12, 37.69], [-5.04, 8.69, 35.47], [-6.62, 8.23, 34.33], [-5.49, 7.1, 33.17], [-5.02, 8.66, 31.01], [-5.47, 7.12, 28.83], [-6.61, 8.24, 27.65], [-5.07, 8.67, 26.48], [-8.21, 7.8, 37.69], [-7.75, 9.36, 35.47], [-9.32, 8.91, 34.33], [-8.19, 7.78, 33.17], [-7.72, 9.33, 31.01], [-8.19, 7.77, 28.83], [-9.33, 8.92, 27.72], [-7.78, 9.37, 26.58], [-7.53, 5.1, 37.69], [-7.07, 6.66, 35.47], [-8.64, 6.21, 34.33], [-7.51, 5.07, 33.17], [-7.05, 6.63, 31.01], [-7.52, 5.06, 28.8], [-8.67, 6.2, 27.62], [-7.09, 6.67, 26.58]], "relaxed_positions_A": [[-8.1, 8.1, 7.11], [-8.11, 10.12, 8.32], [-6.08, 8.1, 9.97], [-8.11, 8.1, 11.16], [-6.08, 10.13, 11.18], [-8.1, 10.13, 12.41], [-6.08, 8.1, 13.95], [-8.1, 8.1, 15.69], [-6.08, 10.13, 15.69], [-8.1, 10.13, 17.42], [-6.08, 8.1, 18.96], [-8.11, 8.1, 20.17], [-6.07, 10.14, 20.2], [-8.09, 10.12, 21.37], [-6.05, 8.07, 22.95], [-6.3, 10.06, 24.41], [-4.05, 4.05, 7.11], [-4.06, 6.07, 8.32], [-2.03, 4.05, 9.97], [-4.05, 4.05, 11.16], [-2.03, 6.08, 11.18], [-4.05, 6.08, 12.41], [-2.03, 4.05, 13.95], [-4.05, 4.05, 15.69], [-2.03, 6.08, 15.69], [-4.05, 6.08, 17.42], [-2.03, 4.05, 18.96], [-4.05, 4.04, 20.17], [-2.02, 6.07, 20.19], [-4.06, 6.08, 21.37], [-2.08, 4.11, 23.17], [-2.69, 6.27, 24.43], [-4.05, 8.1, 7.11], [-8.11, 6.07, 8.32], [-2.03, 8.1, 9.97], [-4.05, 8.1, 11.16], [-6.08, 6.08, 11.18], [-8.1, 6.08, 12.41], [-6.08, 4.05, 13.95], [-4.05, 8.1, 15.69], [-6.08, 6.08, 15.69], [-8.1, 6.08, 17.42], [-6.08, 4.05, 18.96], [-4.06, 8.11, 20.15], [-6.09, 6.08, 20.18], [-8.1, 6.07, 21.45], [-2.05, 8.1, 22.89], [-5.81, 6.0, 24.39], [-8.1, 12.15, 7.11], [-0.01, 2.02, 8.32], [-10.13, 8.1, 9.97], [4.05, 4.05, 11.16], [2.03, 2.03, 11.18], [0.0, 2.03, 12.41], [-10.13, 8.1, 13.95], [0.0, 0.0, 15.69], [2.03, 2.03, 15.69], [0.0, 2.03, 17.42], [-10.13, 8.1, 18.96], [0.01, 0.01, 20.18], [2.02, 2.03, 20.19], [0.01, 2.02, 21.47], [-10.04, 8.16, 23.12], [-9.29, 10.26, 24.44], [0.0, 4.05, 7.11], [-0.01, 6.07, 8.32], [2.02, 4.05, 9.97], [-0.0, 4.05, 11.16], [-2.03, 2.03, 11.18], [0.0, 6.08, 12.41], [2.03, 4.05, 13.95], [0.0, 4.05, 15.69], [-2.03, 2.03, 15.69], [0.0, 6.08, 17.42], [2.03, 4.05, 18.96], [-0.0, 4.05, 20.2], [-2.02, 2.03, 20.23], [-0.01, 6.08, 21.44], [2.06, 4.03, 22.96], [-2.27, 1.94, 24.45], [-2.8, 6.44, 37.72], [-2.34, 8.01, 35.51], [-3.91, 7.55, 34.37], [-2.78, 6.42, 33.21], [-2.31, 7.98, 31.04], [-2.76, 6.44, 28.84], [-3.9, 7.57, 27.66], [-2.32, 8.07, 26.52], [-4.82, 4.42, 37.72], [-4.36, 5.98, 35.51], [-5.93, 5.53, 34.37], [-4.8, 4.4, 33.21], [-4.34, 5.95, 31.04], [-4.81, 4.39, 28.85], [-5.95, 5.54, 27.73], [-4.38, 5.99, 26.63], [-0.09, 5.77, 37.72], [-3.69, 3.28, 35.51], [-1.21, 6.88, 34.37], [-0.08, 5.75, 33.21], [-3.66, 3.25, 31.04], [-0.09, 5.77, 28.87], [-1.2, 6.89, 27.63], [-3.65, 3.29, 26.55], [0.58, 3.07, 37.72], [1.04, 4.63, 35.51], [-0.53, 4.18, 34.37], [0.6, 3.04, 33.21], [1.06, 4.6, 31.04], [0.6, 3.05, 28.9], [-0.54, 4.18, 27.77], [0.99, 4.64, 26.62], [-2.12, 3.74, 37.72], [-1.66, 5.31, 35.51], [-3.23, 4.85, 34.37], [-2.1, 3.72, 33.21], [-1.64, 5.28, 31.04], [-2.12, 3.73, 28.89], [-3.22, 4.85, 27.7], [-1.64, 5.28, 26.6], [-1.44, 1.04, 37.72], [-0.98, 2.6, 35.51], [-2.56, 2.15, 34.37], [-1.43, 1.02, 33.21], [-0.96, 2.58, 31.04], [-1.44, 1.01, 28.87], [-2.57, 2.16, 27.72], [-0.98, 2.64, 26.66], [-8.87, 10.5, 37.72], [3.74, 3.95, 35.51], [2.17, 3.5, 34.37], [-8.85, 10.47, 33.21], [3.76, 3.93, 31.04], [-8.86, 10.49, 28.87], [2.16, 3.51, 27.69], [3.72, 3.97, 26.53], [-10.9, 8.47, 37.72], [1.72, 1.93, 35.51], [0.14, 1.47, 34.37], [-10.88, 8.45, 33.21], [1.74, 1.9, 31.04], [-10.91, 8.43, 28.87], [0.1, 1.47, 27.75], [1.65, 1.92, 26.68], [-6.17, 9.82, 37.72], [-9.76, 7.33, 35.51], [-7.28, 10.93, 34.37], [-6.15, 9.8, 33.21], [-9.74, 7.31, 31.04], [-6.16, 9.81, 28.84], [-7.3, 10.94, 27.66], [-9.77, 7.4, 26.58], [-5.5, 7.12, 37.72], [-5.04, 8.68, 35.51], [-6.61, 8.23, 34.37], [-5.48, 7.1, 33.21], [-5.02, 8.66, 31.04], [-5.47, 7.11, 28.86], [-6.61, 8.24, 27.69], [-5.07, 8.68, 26.54], [-8.2, 7.79, 37.72], [-7.74, 9.36, 35.51], [-9.31, 8.9, 34.37], [-8.18, 7.77, 33.21], [-7.72, 9.33, 31.04], [-8.19, 7.77, 28.87], [-9.34, 8.92, 27.75], [-7.79, 9.36, 26.61], [-7.52, 5.09, 37.72], [-7.06, 6.66, 35.51], [-8.63, 6.2, 34.37], [-7.5, 5.07, 33.21], [-7.04, 6.63, 31.04], [-7.52, 5.06, 28.84], [-8.66, 6.2, 27.66], [-7.07, 6.67, 26.62]], "largest_force_eV_per_A": 0.033}, "notes_on_the_results": {"warnings": ["AgLaOS's bare levels, and so the dipole, are those of its partly filled plane, and may be far from a real surface's. So may the line-up, where the crystals hardly bond.", "Alone, the slab of AgLaOS has rearranged, moving an atom of Ag by 3.1 Å. Its bare levels are that slab's, and the work is measured against it.", "The method joins the film to the table's slab again only where under 0.5 J/m² of work is left, so this joined cell is the search's own, and may not be the lowest. A lower one would have a higher work, and could have another line-up and dipole.", "The comparison with measurements had each search's own bare slabs and joined cell, so it doesn't test a work that is found this way."]}, "run_times": ["structure search with the learned potential PET-MAD and D3 (176 atoms): 210 s on 16 vCPUs (AMD EPYC).", "r²SCAN+rVV10 potentials and edges of a bulk crystal in our DFT code (8 atoms): 13 s on 16 vCPUs (Intel Xeon).", "HSE06 band edges of a bulk crystal in our DFT code (8 atoms): 17 s on 16 vCPUs (Intel Xeon).", "r²SCAN+rVV10 relaxation of a slab in our DFT code, 5 runs (80 to 176 atoms): 130 to 656 s each on 16 vCPUs (AMD EPYC, Intel Xeon).", "r²SCAN+rVV10 single point of a slab in our DFT code, 5 runs (80 to 176 atoms): 54 to 374 s each on 16 vCPUs (AMD EPYC, Intel Xeon).", "r²SCAN+rVV10 single point of the table's slab in our DFT code (80 atoms): 88 s on 16 vCPUs (AMD EPYC).", "HSE06 band edges of AgLaOS, at listed points and over the zone, in our DFT code (8 atoms): 15 s on 16 vCPUs (Intel Xeon)."]}